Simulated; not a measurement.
{"formula": "LaAsS3", "space_group": "P2_1/m", "property": "band gap", "method": {"name": "HSE06, without phonons or spin–orbit coupling, but for the values that name the coupling", "program": "dft", "known_error": "In our tests on 150 semiconductors to which it gave 1 to 4 eV, HSE06 missed the measured gap by 0.3 eV on average, and was up to about 1 eV too narrow in ionic ones."}, "notes": ["Coordinates of k are in the reciprocal axes of the conventional cell."], "caution": "The crystal's structure or ground state is in some doubt; see the notes after the results.", "values": {"band_gap_eV": 2.34, "gap_type": "direct", "valence_top_at": "zone-boundary point k = (0.5, 0, 0)", "conduction_bottom_at": "zone-boundary point k = (0.5, 0, 0)", "least_direct_gap_eV": 2.34, "band_gap_with_spin_orbit_eV": 2.34}, "structure": {"cell": {"a": 5.384, "b": 6.45, "c": 6.871, "beta": 105.19}, "sites": [["La", "2e", 0.188, 0.25, 0.2894], ["As", "2e", 0.4241, 0.25, 0.8725], ["S", "2e", 0.8405, 0.25, 0.8747], ["S", "4f", 0.2978, 0.5157, 0.662]], "relaxed_in": "r²SCAN", "starting_structure": "a guess, made by putting other elements into another crystal's structure, and relaxing or resizing it with learned potentials"}, "ground_state": {"method": "r²SCAN", "program": "dft", "energy_above_hull_meV_per_atom": 7, "band_gap_eV": 1.82, "magnetic_order": "none"}, "notes_on_the_results": {"notes": ["Spin–orbit coupling doesn't change the gap in r²SCAN on this structure, and so is taken not to change HSE06's.", "The remaining notes are on the crystal's structure and ground state.", "Learned potentials relaxed some other structures of this formula and put them higher, and DFT didn't calculate them, so one may still be lower."]}, "run_times": {"this_property": ["HSE06 single point with band energies (10 atoms, 40 k-points, bands at 7 k-points): 13 s on 16 vCPUs (AMD EPYC).", "r²SCAN+SOC single point with band energies (10 atoms, 40 k-points, with a search for the band edges over many further k-points): 12 s on 16 vCPUs (AMD EPYC).", "Together these used 6.7 vCPU-minutes.", "Of these, the runs added for a study of the band edges with spin–orbit coupling (methods run: r²SCAN+SOC) used 3.2 vCPU-minutes.", "A calculation may also rest on runs that weren't added for it."]}}